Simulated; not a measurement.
{"material": "amorphous Si₄₉Y₄₂Ti₉ oxynitride with 14% N", "family": "silicate, aluminate and oxynitride glasses", "design": {"Al": 0, "Mg": 0, "Sr": 0, "La": 0, "Y": 42, "Sc": 0, "Ta": 0, "Ti": 9, "nitrogen": 14}, "nominal_atomic_percent": {"Si": 18.33, "Y": 15.71, "Ti": 3.37, "O": 53.83, "N": 8.76}, "method": "One small cell of this glass, which a learned potential quenched from the melt. r²SCAN in the DFT code relaxed the atoms without spin, in a cell whose volume the potential had set, and HSE06 was run on the result. A gap lies between a cell's highest filled and lowest empty levels at Γ, so tail and defect states count. The formation energy is from the elements' crystals and O₂ and N₂ molecules, with no correction. The quench is many orders of magnitude faster than any real melt's, and the glass has no hydrogen or pores, so a deposited film may be denser or lighter. This composition may crystallise, unmix or lose nitrogen when it is really melted.", "check_against_measurements": "None of these values has been checked against measurements.", "atoms_in_the_cell": {"N": 7, "O": 42, "Si": 15, "Ti": 3, "Y": 11}, "shows_crystalline_order": false, "formation_energy_ev_per_atom": -2.977, "r2scan_gap_ev": 2.355, "hse06_gap_ev": 3.542, "relaxation": {"converged": true, "steps": 6, "energy_change_ev": -0.159, "largest_force_left_ev_per_angstrom": 0.048}, "structure_from_the_learned_potential": {"cubic_cell_side_angstrom": 10.098, "positions_angstrom": {"N": [[5.853, 1.222, 3.336], [7.9, 9.828, 8.896], [1.273, 9.848, 2.105], [9.594, 4.32, 0.791], [8.972, 9.074, 3.12], [1.977, 4.664, 9.535], [1.614, 2.25, 0.744]], "O": [[9.461, 2.237, 9.256], [3.607, 2.534, 9.031], [7.883, 3.961, 3.031], [2.145, 2.513, 3.82], [6.701, 7.622, 3.91], [9.445, 0.899, 6.93], [8.58, 6.585, 2.3], [7.005, 4.928, 0.93], [3.673, 6.954, 9.64], [3.684, 0.69, 1.618], [4.299, 4.423, 6.541], [9.154, 6.711, 5.249], [4.372, 7.341, 5.024], [7.189, 2.023, 8.377], [4.779, 6.345, 2.467], [2.21, 6.42, 7.232], [3.855, 3.716, 1.375], [1.873, 6.069, 4.648], [4.572, 0.657, 5.637], [6.174, 1.195, 0.564], [6.298, 2.718, 5.709], [9.84, 8.164, 7.925], [1.569, 8.658, 4.67], [3.063, 8.858, 6.988], [5.226, 0.058, 8.366], [0.628, 6.986, 0.409], [2.239, 10.013, 9.548], [7.614, 7.057, 9.374], [8.594, 5.293, 7.321], [10.068, 1.061, 4.199], [4.988, 4.108, 4.024], [5.042, 6.916, 7.534], [9.29, 1.55, 1.689], [1.901, 1.19, 5.923], [0.349, 3.422, 5.591], [7.066, 0.082, 5.566], [4.458, 8.902, 3.103], [7.559, 7.792, 6.893], [6.67, 8.565, 1.56], [5.488, 4.874, 9.036], [6.64, 5.414, 5.68], [1.468, 5.487, 2.129]], "Si": [[5.084, 7.462, 3.56], [2.85, 3.349, 0.092], [6.026, 1.23, 5.046], [8.693, 1.17, 8.27], [5.553, 4.18, 5.545], [9.886, 0.365, 2.676], [6.463, 0.699, 9.144], [7.746, 8.019, 2.686], [8.304, 8.174, 8.463], [0.968, 5.386, 0.567], [7.904, 6.278, 6.195], [8.36, 4.956, 1.896], [2.176, 0.615, 0.93], [10.056, 2.597, 0.656], [1.012, 2.136, 4.97]], "Ti": [[5.464, 0.094, 1.994], [4.055, 5.599, 8.118], [2.623, 7.525, 5.718]], "Y": [[2.951, 4.529, 3.332], [2.963, 0.33, 3.964], [3.207, 0.959, 7.668], [5.929, 3.259, 2.215], [0.536, 5.325, 6.348], [7.573, 4.321, 8.964], [9.183, 9.332, 5.585], [5.63, 6.71, 0.34], [5.457, 8.775, 6.596], [0.724, 7.512, 2.812], [1.846, 7.926, 8.918]]}}, "structure_relaxed_by_dft": {"cubic_cell_side_angstrom": 10.098, "positions_angstrom": {"N": [[5.922, 1.199, 3.341], [7.916, 9.803, 8.897], [1.288, 9.863, 2.136], [9.583, 4.331, 0.809], [8.971, 9.062, 3.126], [1.993, 4.708, 9.55], [1.615, 2.271, 0.762]], "O": [[9.463, 2.228, 9.282], [3.599, 2.572, 9.008], [7.883, 3.958, 3.055], [2.107, 2.502, 3.814], [6.664, 7.668, 3.901], [9.475, 0.904, 6.963], [8.527, 6.576, 2.29], [6.992, 4.882, 0.932], [3.71, 6.957, 9.589], [3.683, 0.757, 1.652], [4.314, 4.427, 6.49], [9.152, 6.72, 5.214], [4.359, 7.391, 5.004], [7.197, 1.998, 8.377], [4.723, 6.365, 2.473], [2.21, 6.436, 7.22], [3.85, 3.732, 1.371], [1.857, 6.095, 4.637], [4.596, 0.643, 5.614], [6.181, 1.196, 0.565], [6.303, 2.709, 5.706], [9.84, 8.158, 7.901], [1.52, 8.658, 4.73], [3.098, 8.854, 6.981], [5.231, 0.022, 8.393], [0.617, 6.99, 0.404], [2.268, 10.032, 9.572], [7.624, 7.024, 9.369], [8.6, 5.316, 7.294], [10.057, 1.04, 4.227], [5.005, 4.066, 3.977], [5.071, 6.869, 7.479], [9.299, 1.555, 1.715], [1.912, 1.197, 5.932], [0.335, 3.416, 5.607], [7.09, 0.084, 5.602], [4.424, 8.927, 3.057], [7.553, 7.78, 6.878], [6.638, 8.576, 1.56], [5.495, 4.873, 9.034], [6.654, 5.404, 5.625], [1.434, 5.473, 2.146]], "Si": [[5.054, 7.5, 3.532], [2.837, 3.372, 0.081], [6.055, 1.216, 5.063], [8.701, 1.156, 8.296], [5.561, 4.168, 5.497], [9.883, 0.359, 2.693], [6.476, 0.679, 9.152], [7.727, 8.029, 2.675], [8.315, 8.145, 8.458], [0.957, 5.397, 0.573], [7.902, 6.276, 6.16], [8.333, 4.94, 1.905], [2.184, 0.641, 0.953], [10.056, 2.607, 0.683], [0.998, 2.138, 4.984]], "Ti": [[5.444, 0.112, 1.995], [4.079, 5.595, 8.082], [2.63, 7.528, 5.726]], "Y": [[2.946, 4.512, 3.317], [2.917, 0.333, 3.986], [3.224, 0.964, 7.689], [5.939, 3.228, 2.185], [0.542, 5.332, 6.322], [7.579, 4.351, 8.949], [9.212, 9.328, 5.623], [5.609, 6.676, 0.367], [5.455, 8.769, 6.595], [0.728, 7.466, 2.878], [1.881, 7.924, 8.936]]}}, "run_times": ["a learned potential's quench at 7 K/ps in LAMMPS, 4 melts to a run, 4 runs (398 to 401 atoms): 3,681 to 4,680 s each on 4 vCPUs (AMD EPYC).", "a learned potential's quench of 6 small cells in LAMMPS (83 atoms): 289 s on 4 vCPUs (AMD EPYC).", "r²SCAN relaxation, 6 runs (78 to 83 atoms): 34 to 93 s each on 16 vCPUs (AMD EPYC, Intel Xeon).", "r²SCAN single point, 6 runs (78 to 83 atoms): 7 to 11 s each on 16 vCPUs (AMD EPYC, Intel Xeon).", "HSE06 single point, 6 runs (78 to 83 atoms): 17 to 22 s each on 16 vCPUs (AMD EPYC)."]}